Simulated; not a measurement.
{"series": "RuAl (CsCl type) with any excess held in solution", "what_changes": "the composition", "about": "These values are gathered from the members' own records, and the series may have further members that aren't given here. A pair of members is compared in the methods that have both. The methods disagree on it if two put it in opposite orders, each by more than any stated margin, and it's otherwise too close to tell if one is within that margin. Signs are counted likewise. A percentage is null where the mean size is within the margin. Agreement between methods doesn't show that they're right.", "quantities": [{"quantity": "the activation energy for carrying Al through the bulk, in the direction where it's least, in eV", "methods_and_checks": ["Plane-wave DFT, on the structures of each member's meta-GGA, which began from a learned potential's search. PBEsol and RPBE are single points. An activation energy is the slope of the net transport's Arrhenius plot at 300 °C, with dilute defects in equilibrium, and includes their formation. In a compound a tracer's can be lower. This method missed its lab check. The main method differed from the measured values of 12 energies of vacancies' formation and migration by 12% on average; 5 elements' activation energies of self-diffusion by 3% on average; 5 elements' diffusion coefficients at high temperatures by a factor of 6.9 on average (all too low); 7 tracers' activation energies in compounds by 27% on average (5 too high); and 4 tracers' diffusion coefficients in compounds by a factor of 110 on average (all too low). Those are in Al, Co, Cu, Mo, MoSi2, Ni2Si, Ni3Al, NiAl, TiAl and W, and we found no firm value for Ru, Rh or Ir. Only the compounds' tracers were outside our limits. Compounds were taken as exactly stoichiometric, though a slight excess of one element can move their energies by more than these misses."], "members": [{"member": "0.2 at.% more Ru", "note": "For the Al vacancy: The search found other magnetic states, lower by up to 0.22 eV in r²SCAN. Their energies are used, but their structures weren't relaxed again. r²SCAN tends to overstate metals' magnetism. Among the single defects, which set the chemical potentials: The search found other magnetic states, lower by up to 0.48 eV in r²SCAN, 0.15 eV in PBEsol and 0.24 eV in RPBE. Their energies are used, but their structures weren't relaxed again. r²SCAN tends to overstate metals' magnetism.", "r²SCAN": 4.71, "PBEsol": 4.02, "RPBE": 3.84}, {"member": "stoichiometric", "note": "Among the single defects, which set the chemical potentials: The search found other magnetic states, lower by up to 0.48 eV in r²SCAN, 0.15 eV in PBEsol and 0.24 eV in RPBE. Their energies are used, but their structures weren't relaxed again. r²SCAN tends to overstate metals' magnetism.", "r²SCAN": 4.68, "PBEsol": 5.02, "RPBE": 4.51}, {"member": "0.2 at.% more Al", "note": "Among the single defects, which set the chemical potentials: The search found other magnetic states, lower by up to 0.48 eV in r²SCAN, 0.15 eV in PBEsol and 0.24 eV in RPBE. Their energies are used, but their structures weren't relaxed again. r²SCAN tends to overstate metals' magnetism.", "r²SCAN": 3.23, "PBEsol": 3.3, "RPBE": 2.93}], "agreement": {"margin": 0.05, "all methods": {"on_each_member's_sign": {"agree": 3, "disagree": 0}, "on_each_pair's_order": {"agree": 2, "disagree": 0, "too_close_to_tell": 1}}, "PBEsol against r²SCAN": {"on_each_member's_sign": {"agree": 3, "disagree": 0}, "on_each_pair's_order": {"agree": 2, "disagree": 0, "too_close_to_tell": 1}, "mean_difference": -0.0933, "mean_absolute_difference_as_percent_of_the_mean_size": 8.7, "mean_absolute_difference_in_changes_between_members_as_percent_of_their_mean_size": 69.6}, "RPBE against r²SCAN": {"on_each_member's_sign": {"agree": 3, "disagree": 0}, "on_each_pair's_order": {"agree": 2, "disagree": 0, "too_close_to_tell": 1}, "mean_difference": -0.447, "mean_absolute_difference_as_percent_of_the_mean_size": 10.6, "mean_absolute_difference_in_changes_between_members_as_percent_of_their_mean_size": 47.3}}}, {"quantity": "the activation energy for carrying Ru through the bulk, in the direction where it's least, in eV", "methods_and_checks": ["Plane-wave DFT, on the structures of each member's meta-GGA, which began from a learned potential's search. PBEsol and RPBE are single points. An activation energy is the slope of the net transport's Arrhenius plot at 300 °C, with dilute defects in equilibrium, and includes their formation. In a compound a tracer's can be lower. This method missed its lab check. The main method differed from the measured values of 12 energies of vacancies' formation and migration by 12% on average; 5 elements' activation energies of self-diffusion by 3% on average; 5 elements' diffusion coefficients at high temperatures by a factor of 6.9 on average (all too low); 7 tracers' activation energies in compounds by 27% on average (5 too high); and 4 tracers' diffusion coefficients in compounds by a factor of 110 on average (all too low). Those are in Al, Co, Cu, Mo, MoSi2, Ni2Si, Ni3Al, NiAl, TiAl and W, and we found no firm value for Ru, Rh or Ir. Only the compounds' tracers were outside our limits. Compounds were taken as exactly stoichiometric, though a slight excess of one element can move their energies by more than these misses."], "members": [{"member": "0.2 at.% more Ru", "note": "For the Al vacancy: The search found other magnetic states, lower by up to 0.22 eV in r²SCAN. Their energies are used, but their structures weren't relaxed again. r²SCAN tends to overstate metals' magnetism. Among the single defects, which set the chemical potentials: The search found other magnetic states, lower by up to 0.48 eV in r²SCAN, 0.15 eV in PBEsol and 0.24 eV in RPBE. Their energies are used, but their structures weren't relaxed again. r²SCAN tends to overstate metals' magnetism.", "r²SCAN": 4.08, "PBEsol": 4.38, "RPBE": 3.9}, {"member": "stoichiometric", "note": "Among the single defects, which set the chemical potentials: The search found other magnetic states, lower by up to 0.48 eV in r²SCAN, 0.15 eV in PBEsol and 0.24 eV in RPBE. Their energies are used, but their structures weren't relaxed again. r²SCAN tends to overstate metals' magnetism.", "r²SCAN": 3.6, "PBEsol": 3.81, "RPBE": 3.37}, {"member": "0.2 at.% more Al", "note": "Among the single defects, which set the chemical potentials: The search found other magnetic states, lower by up to 0.48 eV in r²SCAN, 0.15 eV in PBEsol and 0.24 eV in RPBE. Their energies are used, but their structures weren't relaxed again. r²SCAN tends to overstate metals' magnetism.", "r²SCAN": 3.12, "PBEsol": 3.23, "RPBE": 2.85}], "agreement": {"margin": 0.05, "all methods": {"on_each_member's_sign": {"agree": 3, "disagree": 0}, "on_each_pair's_order": {"agree": 3, "disagree": 0}}, "PBEsol against r²SCAN": {"on_each_member's_sign": {"agree": 3, "disagree": 0}, "on_each_pair's_order": {"agree": 3, "disagree": 0}, "mean_difference": 0.207, "mean_absolute_difference_as_percent_of_the_mean_size": 5.7, "mean_absolute_difference_in_changes_between_members_as_percent_of_their_mean_size": 19.8}, "RPBE against r²SCAN": {"on_each_member's_sign": {"agree": 3, "disagree": 0}, "on_each_pair's_order": {"agree": 3, "disagree": 0}, "mean_difference": -0.227, "mean_absolute_difference_as_percent_of_the_mean_size": 6.3, "mean_absolute_difference_in_changes_between_members_as_percent_of_their_mean_size": 9.4}}}, {"quantity": "the activation energy for carrying whole formula units through the bulk, in the direction where it's least, in eV", "methods_and_checks": ["Plane-wave DFT, on the structures of each member's meta-GGA, which began from a learned potential's search. PBEsol and RPBE are single points. An activation energy is the slope of the net transport's Arrhenius plot at 300 °C, with dilute defects in equilibrium, and includes their formation. In a compound a tracer's can be lower. This method missed its lab check. The main method differed from the measured values of 12 energies of vacancies' formation and migration by 12% on average; 5 elements' activation energies of self-diffusion by 3% on average; 5 elements' diffusion coefficients at high temperatures by a factor of 6.9 on average (all too low); 7 tracers' activation energies in compounds by 27% on average (5 too high); and 4 tracers' diffusion coefficients in compounds by a factor of 110 on average (all too low). Those are in Al, Co, Cu, Mo, MoSi2, Ni2Si, Ni3Al, NiAl, TiAl and W, and we found no firm value for Ru, Rh or Ir. Only the compounds' tracers were outside our limits. Compounds were taken as exactly stoichiometric, though a slight excess of one element can move their energies by more than these misses."], "members": [{"member": "0.2 at.% more Ru", "note": "For the Al vacancy: The search found other magnetic states, lower by up to 0.22 eV in r²SCAN. Their energies are used, but their structures weren't relaxed again. r²SCAN tends to overstate metals' magnetism. Among the single defects, which set the chemical potentials: The search found other magnetic states, lower by up to 0.48 eV in r²SCAN, 0.15 eV in PBEsol and 0.24 eV in RPBE. Their energies are used, but their structures weren't relaxed again. r²SCAN tends to overstate metals' magnetism.", "r²SCAN": 4.71, "PBEsol": 4.03, "RPBE": 3.84}, {"member": "stoichiometric", "note": "Among the single defects, which set the chemical potentials: The search found other magnetic states, lower by up to 0.48 eV in r²SCAN, 0.15 eV in PBEsol and 0.24 eV in RPBE. Their energies are used, but their structures weren't relaxed again. r²SCAN tends to overstate metals' magnetism.", "r²SCAN": 4.68, "PBEsol": 5.02, "RPBE": 4.51}, {"member": "0.2 at.% more Al", "note": "Among the single defects, which set the chemical potentials: The search found other magnetic states, lower by up to 0.48 eV in r²SCAN, 0.15 eV in PBEsol and 0.24 eV in RPBE. Their energies are used, but their structures weren't relaxed again. r²SCAN tends to overstate metals' magnetism.", "r²SCAN": 3.23, "PBEsol": 3.3, "RPBE": 2.93}], "agreement": {"margin": 0.05, "all methods": {"on_each_member's_sign": {"agree": 3, "disagree": 0}, "on_each_pair's_order": {"agree": 2, "disagree": 0, "too_close_to_tell": 1}}, "PBEsol against r²SCAN": {"on_each_member's_sign": {"agree": 3, "disagree": 0}, "on_each_pair's_order": {"agree": 2, "disagree": 0, "too_close_to_tell": 1}, "mean_difference": -0.09, "mean_absolute_difference_as_percent_of_the_mean_size": 8.6, "mean_absolute_difference_in_changes_between_members_as_percent_of_their_mean_size": 68.9}, "RPBE against r²SCAN": {"on_each_member's_sign": {"agree": 3, "disagree": 0}, "on_each_pair's_order": {"agree": 2, "disagree": 0, "too_close_to_tell": 1}, "mean_difference": -0.447, "mean_absolute_difference_as_percent_of_the_mean_size": 10.6, "mean_absolute_difference_in_changes_between_members_as_percent_of_their_mean_size": 47.3}}}]}